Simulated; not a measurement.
{"formula": "WMo9", "space_group": "P4/mmm", "property": "Bader charges", "method": {"name": "r²SCAN, with Bader's analysis of the density", "program": "our DFT code", "known_error": "In our tests on over 100 crystals, our DFT code's and VASP's mean charges of an element differed by 0.01 e in the median, and by about 0.3 e at most, in perchlorates, where our DFT code's match a calculation with all the electrons."}, "notes": ["A Bader charge is not an oxidation state: in a salt it's usually smaller, and in an alloy it also counts how the atoms share the space.", "Our own script averages the atoms' charges, and gives any maximum of the density on a bond between two like atoms of a non-metal or metalloid to those atoms.", "Electrons between the atoms, as in an electride, count as an atom's unless the density has a maximum there.", "The values leave out spin–orbit coupling."], "values": {"mean_charges_e": {"W": -0.1, "Mo": 0.01}, "mean_basin_volumes_Å3": {"W": 16.6, "Mo": 15.6}}, "structure": {"cell": {"a": 3.153, "c": 15.756}, "sites": [["W", "1a", 0, 0, 0], ["Mo", "1d", 0.5, 0.5, 0.5], ["Mo", "2g", 0, 0, 0.2004], ["Mo", "2g", 0, 0, 0.4], ["Mo", "2h", 0.5, 0.5, 0.1003], ["Mo", "2h", 0.5, 0.5, 0.3001]], "relaxed_in": "r²SCAN", "starting_structure": "a guess, made by putting other elements into another crystal's structure, and relaxing or resizing it with learned potentials"}, "ground_state": {"method": "r²SCAN", "program": "our DFT code", "energy_above_hull_meV_per_atom": 1, "magnetic_order": "none"}, "run_times": {"this_property": ["Our DFT code, r²SCAN single point with Bader charges (10 atoms, 576 k-points): 35 s on 4 vCPUs (AMD EPYC)."]}}